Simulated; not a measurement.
{"material": "R-3c Ga₂O₃(0001) on Pnma LaBO₃(100)", "family": "junctions of semiconductors and insulators", "design": {"substrate": "LaBO3", "film": "Ga2O3 R-3c", "fit": 1}, "method": "One abrupt interface between two stoichiometric slabs in vacuum, at 0 K, with the film strained to the substrate. Indices are on the axes of each space group's standard setting. Each crystal was relaxed beforehand in r²SCAN+rVV10 in VASP. The learned potential PET-MAD ranked its faces and endings, and with D3 chose the arrangement, and but for magnetic metals and some other magnets set the film's thinning and inner displacements and each slab's far face, which DFT holds as they are. r²SCAN+rVV10 in our DFT code (PAW, 480 eV, dipole correction) relaxed up to 6 Å on each side of the interface, and the same atoms of each slab alone, for up to three pairs of endings. The values are those of the pair with the highest work of separation less the cost of its two cuts, which is the potential's less what the bare slabs gain in DFT. Band edges are those of the unstrained bulk crystals in HSE06, plus any spin–orbit shift from r²SCAN in VASP, lined up by the atoms' potentials in each slab's middle, and followed to the interface along any field there.", "check_against_measurements": {"summary": "The valence offsets were compared with published measurements on 103 pairs, whatever face was measured, and the conduction offsets on 40, many of them derived from measured gaps. They were 0.91 and 0.93 eV off (root mean square). Half of the valence offsets were within 0.38 eV, but 19 missed by over 1 eV, and the worst by 3.9 eV. Sorted afterwards, those with a face that is said to be made neutral by a partly filled plane, or with a warning of a field, did no better than predicting no change, and those with a gap of over 6 eV were about 1.2 eV off. The work and the dipole are unchecked. About a fifth of the library was added after this comparison: most of its magnets, ordered alloys and semimetals, every crystal of over 24 atoms, and those with Pr, Nd or a noble gas.", "properties": {"valence offset": {"bar": "missed, with a mean error in a change of 0.92 eV, against a bar of 0.35 and 1.76 for predicting no change", "least_change_taken_as_resolved": "0.95 eV"}, "conduction offset": {"bar": "missed, with a mean error in a change of 0.70 eV, against a bar of 0.35 and 1.42 for predicting no change", "least_change_taken_as_resolved": "0.95 eV"}}}, "known_limit": "Our DFT code often warns that a k-mesh, which is shifted off Γ, lacks the crystal's symmetry. For 107 bulk crystals with that warning, the HSE06 gaps were within 0.1 eV of VASP's. Its effect on the slabs is untested.", "warnings": ["Nothing tests how far the two crystals would react in time, or whether this interface could be grown. Other faces, endings or oxygen contents can give very different values."], "substrate": {"formula": "LaBO3", "space_group": "Pnma", "lattice_lengths_A": [5.806, 5.108, 8.235], "face": "(100)", "cells_in_the_ending": 1, "outer_planes_before_relaxing": "BO₃, La₂ at 1.0 Å, BO₃ at 1.9 Å, BO₃ at 2.9 Å", "on_the_relaxed_bare_face": "each element's outermost atom lies at a depth of 0.0 Å for B, 0.0 Å for O and 0.8 Å for La", "hse06_gap_eV": 6.73, "r2scan_rvv10_gap_without_spin_orbit_coupling_eV": 5.33, "spin_orbit_coupling_included": true, "bare_ionisation_energy_eV": 7.16, "bare_electron_affinity_eV": 0.43}, "film": {"formula": "Ga2O3", "space_group": "R-3c", "lattice_lengths_A": [4.985, 4.985, 13.421], "face": "(0001)", "cells_in_the_ending": 1, "outer_planes_before_relaxing": "Ga, O₃ at 0.8 Å, Ga at 1.6 Å, Ga at 2.2 Å", "on_the_relaxed_bare_face": "each element's outermost atom lies at a depth of 0.0 Å for Ga and 0.1 Å for O", "note": "The lattice lengths are the unstrained crystal's, and the bare levels the strained film's.", "hse06_gap_eV": 4.63, "r2scan_rvv10_gap_without_spin_orbit_coupling_eV": 3.53, "spin_orbit_coupling_included": true, "bare_ionisation_energy_eV": 7.83, "bare_electron_affinity_eV": 3.2}, "fit": "2 cells of Ga₂O₃(0001) on 1 of LaBO₃(100), with [1-210] along [010], in 42.1 Å² and 150 atoms; the film is strained by +2.5% and −4.6% in the plane and +1.0% along its normal", "values": {"valence_offset_eV": -0.2, "conduction_offset_eV": -2.3, "work_of_separation_J_per_m2": 1.73, "shortest_distance_across_A": 1.92, "interface_dipole_eV": 0.47, "alignment": "staggered (type II), with the lower conduction edge in Ga₂O₃ and the higher valence edge in LaBO₃"}, "standard_errors": {}, "definitions": {"valence_offset_eV": "The film's valence edge less the substrate's.", "conduction_offset_eV": "The film's conduction edge less the substrate's.", "work_of_separation_J_per_m2": "The energy to part the interface into two relaxed slabs, with the film still strained.", "shortest_distance_across_A": "The shortest distance between an atom of the substrate and one of the film.", "interface_dipole_eV": "How far joining raises the film's levels against the substrate's, from where a common vacuum level puts them."}, "search": ["the learned potential PET-MAD, with D3's dispersion, relaxed 32 placings, and has a work of separation of 1.72 J/m² for this one", "LaBO₃ ends, before relaxing and in one cell of its face, in BO₃, La₂ at 1.0 Å, BO₃ at 1.9 Å, BO₃ at 2.9 Å", "Ga₂O₃ ends, before relaxing and in one cell of its face, in Ga, O₃ at 0.8 Å, Ga at 1.6 Å, Ga at 2.2 Å"], "other_endings": [], "bonding": "shortest distance across 1.92 Å (Ga–O, the film's atom first); contacts within 1.17 times their covalent radii and 0.7 Å of both atoms' shortest: Ga–O 4.8 per nm² at 1.92–1.93 Å, O–La 9.5 per nm² at 2.65–2.81 Å", "structure": {"cell_A": [[5.108, 0.0, 0.0], [0.0, 8.235, 0.0], [0.0, 0.0, 50.4]], "symbols": "B O O O La La O O O B B O O O La La O O O B B O O O La La O O O B B O O O La La O O O B B O O O La La O O O B B O O O La La O O O B B O O O La La O O O B Ga O O O Ga Ga O O O Ga Ga O O O Ga Ga O O O Ga Ga O O O Ga Ga O O O Ga Ga O O O Ga Ga O O O Ga Ga O O O Ga Ga O O O Ga Ga O O O Ga Ga O O O Ga Ga O O O Ga Ga O O O Ga Ga O O O Ga Ga O O O Ga", "substrate_atoms": 70, "positions_from_the_learned_potential_A": [[1.28, 2.05, 6.74], [0.1, 2.78, 6.86], [2.45, 2.78, 6.86], [1.28, 0.69, 6.77], [1.28, 4.7, 7.73], [3.83, 0.89, 7.57], [3.83, 4.76, 8.54], [5.02, 6.81, 8.47], [2.64, 6.81, 8.47], [3.83, 6.14, 8.53], [1.28, 2.14, 9.57], [0.09, 1.47, 9.59], [2.47, 1.47, 9.6], [1.28, 3.52, 9.7], [1.28, 7.56, 10.41], [3.83, 3.44, 10.58], [3.83, 7.64, 11.38], [5.02, 5.58, 11.44], [2.65, 5.58, 11.44], [3.83, 6.28, 11.46], [1.28, 1.97, 12.45], [0.09, 2.66, 12.47], [2.46, 2.66, 12.47], [1.28, 0.6, 12.53], [1.28, 4.81, 13.37], [3.83, 0.7, 13.45], [3.83, 4.72, 14.29], [5.02, 6.78, 14.35], [2.64, 6.78, 14.35], [3.83, 6.08, 14.37], [1.28, 2.15, 15.35], [0.09, 1.45, 15.37], [2.46, 1.45, 15.37], [1.28, 3.52, 15.43], [1.28, 7.54, 16.27], [3.83, 3.42, 16.35], [3.83, 7.64, 17.19], [5.02, 5.57, 17.25], [2.64, 5.57, 17.25], [3.83, 6.27, 17.28], [1.28, 1.97, 18.25], [0.09, 2.66, 18.28], [2.46, 2.66, 18.28], [1.28, 0.6, 18.34], [1.28, 4.81, 19.18], [3.83, 0.7, 19.26], [3.83, 4.72, 20.1], [5.02, 6.78, 20.16], [2.64, 6.78, 20.16], [3.83, 6.08, 20.18], [1.28, 2.15, 21.14], [0.1, 1.45, 21.16], [2.47, 1.46, 21.17], [1.28, 3.51, 21.24], [1.27, 7.54, 22.12], [3.85, 3.41, 22.16], [3.82, 7.65, 22.99], [5.01, 5.57, 22.97], [2.65, 5.55, 22.93], [3.83, 6.29, 23.01], [1.25, 1.92, 24.1], [0.08, 2.63, 24.11], [2.45, 2.61, 24.11], [1.27, 0.57, 24.22], [1.35, 4.74, 24.9], [3.68, 0.73, 25.25], [3.9, 4.67, 25.5], [0.06, 6.72, 25.59], [2.79, 6.76, 25.51], [3.94, 6.06, 25.62], [3.73, 3.81, 43.66], [0.38, 3.75, 43.51], [2.7, 2.38, 43.51], [2.8, 5.3, 43.48], [1.13, 5.19, 42.59], [1.12, 2.42, 42.25], [1.88, 3.88, 41.21], [4.63, 5.18, 41.26], [1.89, 6.45, 41.24], [3.64, 3.82, 40.37], [1.12, 5.13, 39.81], [2.88, 5.04, 38.98], [0.1, 3.78, 38.97], [2.89, 2.52, 38.95], [1.12, 2.43, 38.12], [3.64, 3.75, 37.55], [4.43, 5.26, 36.69], [4.67, 2.4, 36.71], [1.88, 3.67, 36.72], [1.09, 5.18, 35.86], [1.12, 2.38, 35.29], [0.33, 6.41, 34.46], [2.65, 5.15, 34.44], [0.33, 3.89, 34.43], [3.67, 3.8, 33.6], [1.09, 5.13, 33.03], [4.41, 2.48, 32.1], [2.1, 3.74, 32.16], [4.44, 5.0, 32.22], [1.05, 2.42, 31.29], [3.65, 3.69, 30.75], [0.33, 3.58, 29.9], [2.74, 2.4, 29.63], [2.82, 5.21, 30.03], [1.04, 5.13, 29.14], [1.19, 2.23, 28.27], [1.85, 3.67, 27.26], [4.61, 5.14, 27.93], [1.9, 6.24, 27.89], [3.66, 3.8, 27.21], [1.18, 7.93, 43.66], [2.94, 7.86, 43.51], [0.15, 6.5, 43.51], [0.25, 1.18, 43.48], [3.69, 1.08, 42.59], [3.67, 6.53, 42.25], [4.43, 8.0, 41.21], [2.07, 1.06, 41.26], [4.44, 2.33, 41.24], [1.09, 7.94, 40.37], [3.68, 1.01, 39.81], [0.33, 0.92, 38.98], [2.65, 7.9, 38.97], [0.33, 6.64, 38.95], [3.67, 6.55, 38.12], [1.09, 7.87, 37.55], [1.88, 1.15, 36.69], [2.11, 6.52, 36.71], [4.43, 7.78, 36.72], [3.64, 1.06, 35.86], [3.67, 6.5, 35.29], [2.88, 2.29, 34.46], [0.1, 1.03, 34.44], [2.89, 8.01, 34.43], [1.12, 7.92, 33.6], [3.64, 1.01, 33.03], [1.9, 6.64, 32.21], [4.69, 7.91, 32.2], [1.88, 0.94, 32.15], [3.67, 6.53, 31.43], [1.16, 7.86, 30.79], [2.92, 7.83, 29.98], [0.09, 6.5, 30.05], [0.44, 1.1, 29.79], [3.82, 1.01, 28.97], [3.58, 6.48, 28.7], [4.36, 7.92, 27.72], [1.92, 0.87, 27.16], [4.52, 2.2, 27.42], [0.97, 7.54, 27.07]], "relaxed_positions_A": [[1.28, 2.05, 6.74], [0.1, 2.78, 6.86], [2.45, 2.78, 6.86], [1.28, 0.69, 6.77], [1.28, 4.7, 7.73], [3.83, 0.89, 7.57], [3.83, 4.76, 8.54], [5.02, 6.81, 8.47], [2.64, 6.81, 8.47], [3.83, 6.14, 8.53], [1.28, 2.14, 9.57], [0.09, 1.47, 9.59], [2.47, 1.47, 9.6], [1.28, 3.52, 9.7], [1.28, 7.56, 10.41], [3.83, 3.44, 10.58], [3.83, 7.64, 11.38], [5.02, 5.58, 11.44], [2.65, 5.58, 11.44], [3.83, 6.28, 11.46], [1.28, 1.97, 12.45], [0.09, 2.66, 12.47], [2.46, 2.66, 12.47], [1.28, 0.6, 12.53], [1.28, 4.81, 13.37], [3.83, 0.7, 13.45], [3.83, 4.72, 14.29], [5.02, 6.78, 14.35], [2.64, 6.78, 14.35], [3.83, 6.08, 14.37], [1.28, 2.15, 15.35], [0.09, 1.45, 15.37], [2.46, 1.45, 15.37], [1.28, 3.52, 15.43], [1.28, 7.54, 16.27], [3.83, 3.42, 16.35], [3.83, 7.64, 17.19], [5.02, 5.57, 17.25], [2.64, 5.57, 17.25], [3.83, 6.27, 17.28], [1.28, 1.97, 18.25], [0.09, 2.66, 18.28], [2.46, 2.66, 18.28], [1.28, 0.6, 18.34], [1.28, 4.81, 19.18], [3.83, 0.7, 19.26], [3.83, 4.72, 20.1], [5.02, 6.78, 20.16], [2.64, 6.78, 20.16], [3.83, 6.08, 20.18], [1.28, 2.15, 21.17], [0.1, 1.45, 21.18], [2.47, 1.46, 21.19], [1.27, 3.51, 21.26], [1.27, 7.55, 22.1], [3.84, 3.41, 22.15], [3.82, 7.65, 23.01], [5.01, 5.58, 22.99], [2.65, 5.56, 22.95], [3.83, 6.29, 23.02], [1.24, 1.93, 24.13], [0.07, 2.63, 24.12], [2.44, 2.62, 24.13], [1.26, 0.57, 24.26], [1.33, 4.74, 24.88], [3.7, 0.73, 25.21], [3.87, 4.68, 25.52], [0.04, 6.72, 25.6], [2.76, 6.77, 25.55], [3.91, 6.07, 25.65], [3.74, 3.8, 43.66], [0.39, 3.73, 43.5], [2.72, 2.36, 43.51], [2.81, 5.29, 43.48], [1.14, 5.18, 42.58], [1.13, 2.4, 42.24], [1.89, 3.87, 41.21], [4.64, 5.16, 41.25], [1.9, 6.43, 41.23], [3.65, 3.81, 40.36], [1.13, 5.12, 39.81], [2.9, 5.02, 38.97], [0.11, 3.76, 38.96], [2.9, 2.51, 38.95], [1.13, 2.42, 38.12], [3.65, 3.74, 37.55], [4.44, 5.25, 36.69], [4.68, 2.39, 36.7], [1.89, 3.65, 36.71], [1.1, 5.16, 35.86], [1.13, 2.37, 35.29], [0.34, 6.4, 34.45], [2.66, 5.14, 34.44], [0.34, 3.88, 34.43], [3.68, 3.79, 33.6], [1.1, 5.11, 33.03], [4.42, 2.47, 32.12], [2.11, 3.72, 32.17], [4.45, 4.99, 32.23], [1.07, 2.41, 31.29], [3.67, 3.69, 30.75], [0.35, 3.58, 29.92], [2.74, 2.38, 29.67], [2.84, 5.21, 30.04], [1.06, 5.12, 29.12], [1.18, 2.22, 28.29], [1.84, 3.7, 27.34], [4.62, 5.14, 27.95], [1.91, 6.28, 27.93], [3.66, 3.8, 27.22], [1.19, 7.92, 43.66], [2.95, 7.85, 43.5], [0.16, 6.48, 43.51], [0.26, 1.17, 43.48], [3.7, 1.06, 42.58], [3.68, 6.52, 42.24], [4.44, 7.99, 41.21], [2.08, 1.05, 41.25], [4.45, 2.32, 41.23], [1.1, 7.93, 40.36], [3.69, 1.0, 39.81], [0.34, 0.91, 38.97], [2.66, 7.88, 38.96], [0.34, 6.62, 38.95], [3.68, 6.54, 38.12], [1.1, 7.86, 37.55], [1.89, 1.13, 36.69], [2.12, 6.51, 36.7], [4.44, 7.77, 36.71], [3.65, 1.04, 35.86], [3.68, 6.48, 35.29], [2.9, 2.28, 34.45], [0.11, 1.02, 34.44], [2.9, 8.0, 34.43], [1.13, 7.91, 33.6], [3.65, 0.99, 33.03], [1.91, 6.63, 32.22], [4.7, 7.9, 32.21], [1.89, 0.93, 32.16], [3.68, 6.52, 31.42], [1.17, 7.85, 30.78], [2.93, 7.83, 29.99], [0.1, 6.48, 30.07], [0.44, 1.1, 29.81], [3.82, 1.01, 28.96], [3.6, 6.49, 28.71], [4.39, 7.92, 27.73], [1.95, 0.88, 27.19], [4.52, 2.21, 27.45], [1.0, 7.55, 27.05]], "largest_force_eV_per_A": 0.064}, "run_times": ["structure search with the learned potential PET-MAD and D3 (150 atoms): 515 s on 16 vCPUs (AMD EPYC).", "r²SCAN+rVV10 potentials and edges of a bulk crystal in our DFT code, 2 runs (10 to 20 atoms): 5 to 9 s each on 16 vCPUs (AMD EPYC).", "HSE06 band edges of a bulk crystal in our DFT code, 2 runs (10 to 20 atoms): 7 to 14 s each on 16 vCPUs (AMD EPYC).", "r²SCAN+rVV10 relaxation of a slab in our DFT code, 3 runs (70 to 150 atoms): 47 to 537 s each on 16 vCPUs (Intel Xeon).", "r²SCAN+rVV10 single point of a slab in our DFT code, 3 runs (70 to 150 atoms): 54 to 169 s each on 16 vCPUs (Intel Xeon)."]}